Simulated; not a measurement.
{"material": "amorphous Si₄₂Al₃₀Mg₁₅Y₁₃ oxynitride with 21% N", "family": "silicate, aluminate and oxynitride glasses", "design": {"Al": 30, "Mg": 15, "Sr": 0, "La": 0, "Y": 13, "Sc": 0, "Ta": 0, "Ti": 0, "nitrogen": 21}, "nominal_atomic_percent": {"Si": 16.94, "Al": 12.1, "Mg": 6.05, "Y": 5.24, "O": 47.14, "N": 12.53}, "method": "One small cell of this glass, which a learned potential quenched from the melt. r²SCAN in the DFT code relaxed the atoms without spin, in a cell whose volume the potential had set, and HSE06 was run on the result. A gap lies between a cell's highest filled and lowest empty levels at Γ, so tail and defect states count. The formation energy is from the elements' crystals and O₂ and N₂ molecules, with no correction. The quench is many orders of magnitude faster than any real melt's, and the glass has no hydrogen or pores, so a deposited film may be denser or lighter. This composition may crystallise, unmix or lose nitrogen when it is really melted.", "check_against_measurements": "None of these values has been checked against measurements.", "atoms_in_the_cell": {"Al": 9, "Mg": 5, "N": 10, "O": 37, "Si": 13, "Y": 5}, "shows_crystalline_order": false, "formation_energy_ev_per_atom": -2.694, "r2scan_gap_ev": 3.52, "hse06_gap_ev": 4.405, "relaxation": {"converged": true, "steps": 8, "energy_change_ev": -0.066, "largest_force_left_ev_per_angstrom": 0.04}, "structure_from_the_learned_potential": {"cubic_cell_side_angstrom": 9.954, "positions_angstrom": {"Al": [[2.854, 7.003, 2.881], [9.683, 2.062, 7.885], [7.931, 1.696, 5.591], [4.694, 7.483, 6.816], [7.438, 6.412, 8.077], [5.14, 3.193, 6.749], [2.644, 4.099, 1.737], [1.747, 0.35, 7.766], [5.983, 9.352, 1.348]], "Mg": [[4.939, 2.924, 0.149], [0.025, 5.213, 0.123], [3.101, 1.022, 1.259], [1.304, 6.43, 7.502], [5.888, 9.953, 6.199]], "N": [[8.321, 2.496, 8.99], [7.907, 4.905, 7.075], [8.957, 7.303, 3.945], [6.78, 3.069, 1.259], [5.041, 8.483, 0.111], [2.41, 9.215, 9.132], [7.805, 5.223, 9.554], [0.515, 5.5, 5.777], [4.25, 8.051, 3.443], [9.327, 2.751, 6.214]], "O": [[3.111, 5.261, 2.985], [0.17, 0.801, 4.063], [3.154, 4.08, 9.811], [4.201, 1.144, 9.477], [1.052, 4.558, 8.379], [6.426, 6.183, 3.8], [3.225, 6.514, 6.805], [6.75, 8.614, 2.828], [4.793, 0.435, 2.185], [4.551, 9.193, 7.478], [0.267, 8.115, 6.245], [7.332, 0.379, 0.817], [2.569, 0.364, 3.399], [4.804, 3.771, 5.117], [0.552, 8.949, 1.265], [5.833, 3.637, 8.361], [8.186, 7.964, 7.87], [2.582, 7.245, 1.136], [4.861, 0.626, 4.664], [7.635, 1.882, 3.875], [8.178, 5.347, 2.097], [5.53, 5.375, 1.136], [6.347, 1.937, 6.405], [3.362, 3.462, 7.242], [3.74, 2.754, 1.931], [8.01, 9.888, 6.04], [1.809, 2.768, 4.335], [5.696, 6.604, 7.958], [1.707, 7.256, 4.146], [5.815, 8.018, 5.518], [8.447, 4.577, 4.431], [2.078, 0.627, 6.066], [1.504, 2.058, 8.471], [0.737, 6.994, 9.324], [9.885, 0.213, 7.784], [9.268, 1.709, 1.535], [0.908, 4.128, 1.612]], "Si": [[1.665, 1.144, 4.6], [7.922, 1.92, 0.636], [9.013, 8.992, 6.973], [4.096, 9.731, 3.55], [0.33, 7.015, 4.936], [7.491, 3.908, 8.428], [4.157, 9.496, 9.074], [7.022, 4.771, 1.059], [8.038, 5.967, 3.607], [5.85, 7.695, 3.9], [2.295, 3.544, 8.475], [1.486, 8.156, 0.237], [9.117, 4.448, 6.003]], "Y": [[8.961, 9.53, 2.637], [5.552, 2.519, 3.448], [2.782, 4.701, 5.183], [4.366, 6.419, 9.728], [9.66, 2.975, 3.213]]}}, "structure_relaxed_by_dft": {"cubic_cell_side_angstrom": 9.954, "positions_angstrom": {"Al": [[2.832, 7.011, 2.874], [9.69, 2.072, 7.881], [7.928, 1.715, 5.603], [4.699, 7.481, 6.803], [7.435, 6.432, 8.091], [5.151, 3.206, 6.761], [2.621, 4.107, 1.718], [1.752, 0.336, 7.757], [5.986, 9.35, 1.357]], "Mg": [[4.925, 2.932, 0.149], [0.023, 5.206, 0.082], [3.111, 1.015, 1.279], [1.306, 6.419, 7.484], [5.903, 0.004, 6.217]], "N": [[8.336, 2.508, 9.003], [7.942, 4.915, 7.114], [8.94, 7.279, 3.948], [6.77, 3.053, 1.257], [5.042, 8.483, 0.129], [2.424, 9.18, 9.104], [7.784, 5.232, 9.581], [0.525, 5.495, 5.747], [4.245, 8.047, 3.435], [9.344, 2.75, 6.202]], "O": [[3.08, 5.266, 2.983], [0.182, 0.797, 4.056], [3.154, 4.092, 9.794], [4.217, 1.137, 9.481], [1.06, 4.546, 8.348], [6.397, 6.18, 3.805], [3.226, 6.519, 6.786], [6.749, 8.631, 2.849], [4.803, 0.443, 2.195], [4.568, 9.187, 7.484], [0.269, 8.12, 6.232], [7.343, 0.378, 0.842], [2.583, 0.366, 3.384], [4.827, 3.795, 5.125], [0.544, 8.937, 1.245], [5.837, 3.65, 8.377], [8.179, 7.983, 7.855], [2.567, 7.232, 1.123], [4.862, 0.613, 4.676], [7.631, 1.882, 3.886], [8.148, 5.309, 2.135], [5.515, 5.362, 1.169], [6.343, 1.94, 6.418], [3.365, 3.449, 7.234], [3.717, 2.759, 1.912], [8.013, 9.905, 6.037], [1.817, 2.764, 4.318], [5.688, 6.603, 7.956], [1.692, 7.301, 4.134], [5.83, 8.024, 5.515], [8.416, 4.562, 4.463], [2.091, 0.63, 6.06], [1.513, 2.046, 8.477], [0.726, 6.991, 9.296], [9.89, 0.214, 7.778], [9.278, 1.72, 1.546], [0.885, 4.154, 1.592]], "Si": [[1.672, 1.148, 4.589], [7.932, 1.917, 0.643], [9.015, 8.997, 6.95], [4.105, 9.728, 3.55], [0.321, 7.017, 4.925], [7.496, 3.923, 8.453], [4.17, 9.488, 9.075], [7.01, 4.757, 1.078], [8.008, 5.944, 3.637], [5.844, 7.697, 3.9], [2.304, 3.544, 8.468], [1.481, 8.137, 0.216], [9.122, 4.448, 6.013]], "Y": [[8.964, 9.537, 2.626], [5.556, 2.497, 3.459], [2.796, 4.699, 5.177], [4.385, 6.415, 9.73], [9.66, 2.991, 3.229]]}}, "run_times": ["a learned potential's quench at 7 K/ps in LAMMPS, 4 melts to a run, 4 runs (397 to 402 atoms): 3,281 to 5,429 s each on 4 vCPUs (AMD EPYC, Intel Xeon).", "a learned potential's quench of 6 small cells in LAMMPS (82 atoms): 214 s on 4 vCPUs (AMD EPYC).", "r²SCAN relaxation, 6 runs (79 to 82 atoms): 26 to 56 s each on 16 vCPUs (AMD EPYC, Intel Xeon).", "r²SCAN single point, 6 runs (79 to 82 atoms): 7 to 9 s each on 16 vCPUs (Intel Xeon).", "HSE06 single point, 6 runs (79 to 82 atoms): 19 to 29 s each on 16 vCPUs (Intel Xeon)."]}